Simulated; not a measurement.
{"formula": "CuMnCr4Se8", "space_group": "F-43m", "property": "phonon spectrum", "method": {"name": "harmonic phonons by finite displacements in r²SCAN", "program": "The DFT code for the forces and phonopy 4.13 for the interpolation, with our own scripts for the force constants and sums", "known_error": "In our tests on crystals that r²SCAN makes magnetic metals, the highest optical frequency at Γ, without any longitudinal shift, was typically 4% from the measured one and at worst 19% (12 crystals), but it gave a stable ferromagnet (hcp Co) a large imaginary mode in two programs."}, "notes": ["The force constants are from frozen waves at 3 distinct wavevectors, on a superlattice that is at least 14 Å across.", "The electrons are smeared by 0.15 eV, which weakens any anomaly that comes from the Fermi surface.", "The sums over the modes are given whether or not the crystal survives to each temperature, and leave out anharmonicity, thermal expansion, the electrons' part and the spins' part.", "The k-points can move a metal's low modes far: in our tests a denser mesh raised one by half in one metal, and made a large imaginary one real in another.", "An instability that the Fermi surface causes between the calculated wavevectors could be missed, as could a weak one to a uniform strain.", "The Debye temperature is that of a Debye spectrum with the same mean frequency, and can lie far from the usual one, which rests on the sound waves.", "The dispersion's lines are in the reciprocal axes of the conventional cell, and run from Γ up to the wave that doubles the primitive cell. A point with * is interpolated, which is least sure for the lowest branches, and can make a real mode imaginary.", "The remaining notes are on the crystal's structure and ground state.", "Without a U, r²SCAN can turn an insulating sulfide or selenide with moments into a metal, as r²SCAN did GaV₄S₈ in our tests, though most such metals had no gap in HSE06 either.", "r²SCAN can give a metal moments that are too large, or that the real one lacks, and can choose the wrong order."], "caution": "The crystal's structure or ground state is in some doubt; see the notes after the results.", "values": {"has_imaginary_modes": false, "highest_frequency_cm-1": 275, "optical_frequencies_at_gamma_cm-1": [95, 95, 95, 96, 96, 96, 109, 109, 109, 140, 140, 140, 142, 142, 144, 144, 170, 170, 170, 187, 187, 187, 199, 219, 223, 223, 229, 229, 229, 240, 240, 240, 247, 247, 247, 273, 273, 273, 275], "frequencies_at_zone_boundary_cm-1": {"L": [49, 49, 72, 72, 86, 95, 95, 104, 108, 119, 122, 122, 130, 135, 135, 145, 145, 148, 150, 150, 164, 164, 175, 185, 185, 192, 207, 224, 226, 226, 230, 230, 241, 241, 245, 245, 252, 258, 258, 261, 268, 274], "X": [62, 62, 70, 70, 98, 101, 101, 105, 114, 117, 119, 119, 121, 131, 143, 143, 145, 146, 147, 148, 164, 164, 179, 179, 183, 183, 208, 227, 227, 228, 228, 240, 240, 243, 251, 251, 252, 255, 257, 257, 262, 266]}, "dispersion_cm-1": {"(ζ, 0, 0)": {"ζ = 0": [0, 0, 0, 95, 95, 95, 96, 96, 96, 109, 109, 109, 140, 140, 140, 142, 142, 144, 144, 170, 170, 170, 187, 187, 187, 199, 219, 223, 223, 229, 229, 229, 240, 240, 240, 247, 247, 247, 273, 273, 273, 275], "ζ = 1/2*": [36, 36, 67, 86, 86, 97, 97, 98, 102, 108, 115, 115, 130, 142, 143, 144, 144, 146, 148, 161, 165, 165, 180, 185, 185, 193, 210, 224, 228, 228, 228, 229, 240, 240, 248, 248, 249, 251, 267, 267, 268, 272], "ζ = 1": [62, 62, 70, 70, 98, 101, 101, 105, 114, 117, 119, 119, 121, 131, 143, 143, 145, 146, 147, 148, 164, 164, 179, 179, 183, 183, 208, 227, 227, 228, 228, 240, 240, 243, 251, 251, 252, 255, 257, 257, 262, 266]}, "(ζ, ζ, 0)": {"ζ = 0": [0, 0, 0, 95, 95, 95, 96, 96, 96, 109, 109, 109, 140, 140, 140, 142, 142, 144, 144, 170, 170, 170, 187, 187, 187, 199, 219, 223, 223, 229, 229, 229, 240, 240, 240, 247, 247, 247, 273, 273, 273, 275], "ζ = 1/2*": [48, 53, 74, 81, 90, 94, 96, 99, 106, 107, 110, 129, 131, 141, 144, 145, 145, 147, 149, 151, 156, 165, 179, 183, 185, 191, 207, 225, 226, 227, 229, 231, 241, 241, 245, 248, 252, 257, 258, 263, 269, 270], "ζ = 1": [62, 62, 70, 70, 98, 101, 101, 105, 114, 117, 119, 119, 121, 131, 143, 143, 145, 146, 147, 148, 164, 164, 179, 179, 183, 183, 208, 227, 227, 228, 228, 240, 240, 243, 251, 251, 252, 255, 257, 257, 262, 266]}, "(ζ, ζ, ζ)": {"ζ = 0": [0, 0, 0, 95, 95, 95, 96, 96, 96, 109, 109, 109, 140, 140, 140, 142, 142, 144, 144, 170, 170, 170, 187, 187, 187, 199, 219, 223, 223, 229, 229, 229, 240, 240, 240, 247, 247, 247, 273, 273, 273, 275], "ζ = 1/4*": [29, 29, 62, 87, 87, 91, 97, 97, 102, 112, 113, 113, 138, 138, 143, 143, 144, 147, 147, 158, 167, 167, 181, 186, 186, 196, 210, 224, 224, 226, 230, 230, 240, 240, 246, 246, 248, 253, 267, 267, 272, 274], "ζ = 1/2": [49, 49, 72, 72, 86, 95, 95, 104, 108, 119, 122, 122, 130, 135, 135, 145, 145, 148, 150, 150, 164, 164, 175, 185, 185, 192, 207, 224, 226, 226, 230, 230, 241, 241, 245, 245, 252, 258, 258, 261, 268, 274]}}, "density_of_states": {"bin_width_cm-1": 20, "percent_of_modes": [0, 1, 3, 5, 9, 9, 7, 15, 6, 7, 2, 13, 16, 7]}, "mean_frequency_cm-1": 171, "mean_frequency_by_element_cm-1": {"Cu": 129, "Mn": 180, "Cr": 212, "Se": 155}, "debye_temperature_of_the_mean_frequency_K": 328, "widest_gap_cm-1": 8, "branch_groups": [{"branches": 26, "range_cm-1": [0, 199], "kinetic_energy_percent": {"Se": 72, "Cr": 11, "Cu": 11}}, {"branches": 16, "range_cm-1": [207, 275], "kinetic_energy_percent": {"Cr": 57, "Se": 33}}], "zero_point_energy_meV_per_atom": 31.8, "vibrational_free_energy_meV_per_atom": {"50 K": 31, "100 K": 28, "200 K": 10, "298 K": -19, "600 K": -151, "1000 K": -385}, "vibrational_entropy_J_per_K_mol_atoms": {"50 K": 3.0, "100 K": 10.6, "200 K": 23.7, "298 K": 32.8, "600 K": 49.6, "1000 K": 62.3}, "isochoric_heat_capacity_J_per_K_mol_atoms": {"50 K": 6.6, "100 K": 15.4, "200 K": 21.7, "298 K": 23.4, "600 K": 24.5, "1000 K": 24.8}, "isochoric_specific_heat_at_298_K_J_per_g_K": 0.342, "mean_on_site_force_constant_N_per_m": {"Cu": 69, "Mn": 120, "Cr": 150, "Se": 127}, "rms_displacement_along_one_axis_at_298_K_Å": {"Cu": 0.105, "Mn": 0.096, "Cr": 0.088, "Se": 0.089}, "rms_displacement_along_one_axis_at_0_K_Å": {"Cu": 0.049, "Mn": 0.046, "Cr": 0.043, "Se": 0.041}}, "structure": {"cell": {"a": 10.514}, "sites": [["Cu", "4a", 0, 0, 0], ["Mn", "4c", 0.25, 0.25, 0.25], ["Cr", "16e", 0.6271, 0.6271, 0.6271], ["Se", "16e", 0.3851, 0.3851, 0.3851], ["Se", "16e", 0.8675, 0.8675, 0.8675]], "relaxed_in": "r²SCAN", "starting_structure": "a guess, made by putting other elements into another crystal's structure, and relaxing or resizing it with learned potentials"}, "ground_state": {"method": "r²SCAN", "program": "dft", "energy_above_hull_meV_per_atom": 1, "magnetic_order": "ferromagnetic"}, "notes_on_the_results": {"notes": ["The zone's boundary is listed only where a wave doubles the cell. The softest mode there has 70% of its kinetic energy on Se and 23% on Cr, and moves the atoms mostly across the wavevector.", "The forces are those of its calculated ferromagnetic order at 0 K.", "The remaining notes are on the crystal's structure and ground state.", "The Mn ions lie on a symmetry axis and, by a rough count from the net moment, may have their d level partly filled, and no run started from a Jahn–Teller distortion that alternates from ion to ion. So r²SCAN could have missed a gap that needs such a distortion, or an order of the orbitals or charges.", "The ground state's Fermi level lies about 0.5 eV below a gap of about 0.5 eV, with 1 hole between them for every 14 atoms."]}, "run_times": {"this_property": ["r²SCAN single point (14 atoms, 128 k-points, spin-polarised): 47 s on 4 vCPUs (AMD EPYC).", "r²SCAN single point, 24 runs (spin-polarised): from 49 s (14 atoms, 128 k-points) to 1.9 min (28 atoms, 64 k-points) on 16 vCPUs (AMD EPYC), summing to 34 min.", "phonopy, phonon spectrum and thermal properties from given force constants (14 atoms): 2 s on 4 vCPUs (AMD EPYC).", "phonopy, phonon density of states from given force constants (14 atoms): 2 s on 4 vCPUs (AMD EPYC).", "phonopy, phonon dispersion from given force constants (14 atoms): 2 s on 4 vCPUs (AMD EPYC).", "Together these used 9.2 vCPU-hours."]}}